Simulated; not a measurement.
{"formula": "BaSb2O4", "space_group": "C2/m", "property": "Bader charges", "method": {"name": "r²SCAN+rVV10, with Bader's analysis of the density", "program": "our DFT code", "known_error": "In our tests on over 100 crystals, our DFT code's and VASP's mean charges of an element differed by 0.01 e in the median, and by about 0.3 e at most, in perchlorates, where our DFT code's match a calculation with all the electrons."}, "notes": ["A Bader charge is not an oxidation state: in a salt it's usually smaller, and in an alloy it also counts how the atoms share the space.", "Our own script averages the atoms' charges, and gives any maximum of the density on a bond between two like atoms of a non-metal or metalloid to those atoms.", "The values leave out spin–orbit coupling.", "The remaining notes are on the crystal's structure and ground state.", "The gap in r²SCAN+rVV10 is typically 20 to 30% too narrow, by our tests."], "structure": {"cell": {"a": 19.616, "b": 4.231, "c": 7, "beta": 95.86}, "sites": [["Ba", "4i", 0.2485, 0, 0.2486], ["Sb", "4i", 0.0901, 0, 0.7978], ["Sb", "4i", 0.4104, 0, 0.5788], ["O", "4i", 0.0959, 0, 0.5105], ["O", "4i", 0.185, 0, 0.8947], ["O", "4i", 0.3153, 0, 0.6173], ["O", "4i", 0.398, 0, 0.2879]], "relaxed_in": "r²SCAN+rVV10", "starting_structure": "a guess, made by putting other elements into another crystal's structure, and relaxing or resizing it with learned potentials"}, "values": {"mean_charges_e": {"Ba": 1.62, "Sb": 1.86, "O": -1.33}, "mean_basin_volumes_Å3": {"Ba": 24.7, "Sb": 26.8, "O": 16.3}}, "ground_state": {"method": "r²SCAN+rVV10", "program": "our DFT code", "energy_above_hull_meV_per_atom": 7, "magnetic_order": "none"}, "run_times": {"this_property": ["Our DFT code, r²SCAN+rVV10 single point with Bader charges (14 atoms, 144 k-points): 14 s on 16 vCPUs (AMD EPYC)."]}}